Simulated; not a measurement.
{"material": "I4/mmm OsAl₂(101) on I4₁/amd HfSiO₄(101)", "family": "junctions of semiconductors and insulators", "design": {"substrate": "HfSiO4", "film": "OsAl2", "fit": 1}, "method": "One abrupt interface between two stoichiometric slabs in vacuum, at 0 K, with the film strained to the substrate. Indices are on the axes of each space group's standard setting. Each crystal was relaxed beforehand in r²SCAN+rVV10 in VASP. The learned potential PET-MAD ranked its faces and endings, and with D3 chose the arrangement, and but for magnetic metals and some other magnets set the film's thinning and inner displacements and each slab's far face, which DFT holds as they are. r²SCAN+rVV10 in our DFT code (PAW, 480 eV, dipole correction) relaxed up to 6 Å on each side of the interface, and the same atoms of each slab alone, for up to three pairs of endings. The values are those of the pair with the highest work of separation less the cost of its two cuts, which is the potential's less what the bare slabs gain in DFT. Band edges are those of the unstrained bulk crystals in HSE06, plus any spin–orbit shift from r²SCAN in VASP, lined up by the atoms' potentials in each slab's middle, and followed to the interface along any field there.", "check_against_measurements": {"summary": "The valence offsets were compared with published measurements on 103 pairs, whatever face was measured, and the conduction offsets on 40, many of them derived from measured gaps. They were 0.91 and 0.93 eV off (root mean square). Half of the valence offsets were within 0.38 eV, but 19 missed by over 1 eV, and the worst by 3.9 eV. Sorted afterwards, those with a face that is said to be made neutral by a partly filled plane, or with a warning of a field, did no better than predicting no change, and those with a gap of over 6 eV were about 1.2 eV off. The work and the dipole are unchecked. About a fifth of the library was added after this comparison: most of its magnets, ordered alloys and semimetals, every crystal of over 24 atoms, and those with Pr, Nd or a noble gas.", "properties": {"valence offset": {"bar": "missed, with a mean error in a change of 0.92 eV, against a bar of 0.35 and 1.76 for predicting no change", "least_change_taken_as_resolved": "0.95 eV"}, "conduction offset": {"bar": "missed, with a mean error in a change of 0.70 eV, against a bar of 0.35 and 1.42 for predicting no change", "least_change_taken_as_resolved": "0.95 eV"}}}, "known_limit": "Our DFT code often warns that a k-mesh, which is shifted off Γ, lacks the crystal's symmetry. For 107 bulk crystals with that warning, the HSE06 gaps were within 0.1 eV of VASP's. Its effect on the slabs is untested.", "warnings": ["Nothing tests how far the two crystals would react in time, or whether this interface could be grown. Other faces, endings or oxygen contents can give very different values."], "caution": "Some of these results are doubtful; see the notes after them.", "substrate": {"formula": "HfSiO4", "space_group": "I4_1/amd", "lattice_lengths_A": [6.557, 6.557, 5.963], "face": "(101)", "cells_in_the_ending": 1, "outer_planes_before_relaxing": "Hf, O₃ at 0.4 Å, SiO at 1.1 Å, SiO at 2.2 Å", "on_the_relaxed_bare_face": "each element's outermost atom lies at a depth of 0.0 Å for O, 0.2 Å for Hf and 0.8 Å for Si", "hse06_gap_eV": 7.29, "r2scan_rvv10_gap_without_spin_orbit_coupling_eV": 6.06, "spin_orbit_coupling_included": true, "bare_ionisation_energy_eV": 7.26, "bare_electron_affinity_eV": -0.03}, "film": {"formula": "OsAl2", "space_group": "I4/mmm", "lattice_lengths_A": [3.149, 3.149, 8.285], "face": "(101)", "cells_in_the_ending": 1, "outer_planes_before_relaxing": "Al, Os at 1.0 Å, Al at 2.0 Å, Al at 2.9 Å", "on_the_relaxed_bare_face": "each element's outermost atom lies at a depth of 0.0 Å for Al and 0.9 Å for Os", "note": "The lattice lengths are the unstrained crystal's, and the bare levels the strained film's.", "hse06_gap_eV": 1.03, "r2scan_rvv10_gap_without_spin_orbit_coupling_eV": 0.5, "spin_orbit_coupling_included": true, "bare_ionisation_energy_eV": 4.67, "bare_electron_affinity_eV": 3.64}, "fit": "4 cells of OsAl₂(101) on 2 of HfSiO₄(101), with [010] along [010], in 58.1 Å² and 216 atoms; the film is strained by +4.1% and +0.0% in the plane and −1.0% along its normal", "values": {"valence_offset_eV": 4.46, "conduction_offset_eV": -1.79, "work_of_separation_J_per_m2": 2.38, "shortest_distance_across_A": 1.8, "interface_dipole_eV": 1.87, "alignment": "straddling (type I), with the lower conduction edge in OsAl₂ and the higher valence edge in OsAl₂"}, "standard_errors": {}, "definitions": {"valence_offset_eV": "The film's valence edge less the substrate's.", "conduction_offset_eV": "The film's conduction edge less the substrate's.", "work_of_separation_J_per_m2": "The energy to part the interface into two relaxed slabs, with the film still strained.", "shortest_distance_across_A": "The shortest distance between an atom of the substrate and one of the film.", "interface_dipole_eV": "How far joining raises the film's levels against the substrate's, from where a common vacuum level puts them."}, "search": ["the learned potential PET-MAD, with D3's dispersion, relaxed 32 placings, and has a work of separation of 2.67 J/m² for this one", "HfSiO₄ ends, before relaxing and in one cell of its face, in Hf, O₃ at 0.4 Å, SiO at 1.1 Å, SiO at 2.2 Å", "OsAl₂ ends, before relaxing and in one cell of its face, in Al, Os at 1.0 Å, Al at 2.0 Å, Al at 2.9 Å"], "other_endings": [], "bonding": "shortest distance across 1.80 Å (Al–O, the film's atom first); contacts within 1.17 times their covalent radii and 0.7 Å of both atoms' shortest: Al–O 10.3 per nm² at 1.80–1.98 Å, Os–Hf 3.4 per nm² at 2.75 Å", "structure": {"cell_A": [[-3.9, 5.271, 0.0], [-7.125, -5.271, 0.0], [0.0, 0.0, 57.6]], "symbols": "Hf O O O O Si Si O O O O Hf Hf O O O O Si Si O O O O Hf Hf O O O O Si Si O O O O Hf Hf O O O O Si Si O O O O Hf Hf O O O O Si Si O O O O Hf Hf O O O O Si Si O O O O Hf Hf O O O O Si Si O O O O Hf Hf O O O O Si Si O O O O Hf Hf O O O O Si Si O O O O Hf Hf O O O O Si Si O O O O Hf Al Os Al Al Os Al Al Os Al Al Os Al Al Os Al Al Os Al Al Os Al Al Os Al Al Os Al Al Os Al Al Os Al Al Os Al Al Os Al Al Os Al Al Os Al Al Os Al Al Os Al Al Os Al Al Os Al Al Os Al Al Os Al Al Os Al Al Os Al Al Os Al Al Os Al Al Os Al Al Os Al Al Os Al Al Os Al Al Os Al Al Os Al Al Os Al", "substrate_atoms": 120, "positions_from_the_learned_potential_A": [[-8.14, -1.94, 6.71], [-9.51, -0.5, 6.54], [-7.16, -3.67, 6.54], [-2.64, 2.13, 7.0], [-6.58, -0.79, 7.35], [-5.23, 0.2, 7.28], [-2.56, 2.19, 8.57], [-8.35, -2.1, 8.72], [-5.11, 0.3, 8.96], [-3.82, 2.77, 9.38], [-2.38, 0.81, 9.38], [-6.82, -0.97, 9.67], [-4.12, 1.03, 10.74], [-7.16, -2.73, 11.09], [-8.61, -0.78, 11.09], [-5.86, -0.26, 11.36], [-2.65, 2.11, 11.85], [-8.47, -2.19, 11.87], [-5.72, -0.15, 12.97], [-4.41, 0.81, 12.99], [-8.34, -2.09, 13.48], [-1.51, 0.39, 13.77], [-3.97, 3.71, 13.77], [-2.96, 1.89, 14.07], [-7.33, -1.35, 15.18], [-3.27, 0.15, 15.48], [-4.71, 2.1, 15.48], [-1.96, 2.63, 15.77], [-5.88, -0.27, 16.26], [-4.58, 0.69, 16.28], [-8.94, -2.54, 17.38], [-7.64, -1.57, 17.4], [-4.44, 0.8, 17.89], [-3.12, 3.28, 18.18], [-1.68, 1.33, 18.18], [-6.19, -0.5, 18.48], [-3.43, 1.54, 19.59], [-6.5, -2.24, 19.89], [-7.94, -0.29, 19.89], [-5.18, 0.24, 20.18], [-1.98, 2.61, 20.67], [-7.8, -1.69, 20.69], [-5.04, 0.35, 21.79], [-3.74, 1.31, 21.81], [-7.67, -1.59, 22.31], [-0.82, 0.9, 22.61], [-3.3, 4.21, 22.59], [-2.29, 2.38, 22.88], [-6.66, -0.83, 23.98], [-2.6, 0.63, 24.28], [-4.0, 2.61, 24.42], [-8.44, -2.09, 24.62], [-5.23, 0.26, 25.06], [-3.89, 1.15, 25.11], [-8.24, -2.02, 26.21], [-6.87, -1.13, 26.23], [-3.68, 1.04, 26.74], [-9.25, -1.14, 27.15], [-8.26, -3.48, 26.93], [-5.54, -0.03, 27.34], [-6.52, 3.33, 6.71], [-3.99, -0.5, 6.54], [-5.54, 1.6, 6.54], [-8.15, 2.13, 7.0], [-1.06, -0.79, 7.35], [-10.75, 0.2, 7.28], [-4.17, -3.08, 8.57], [-2.84, -2.1, 8.72], [-6.72, -4.97, 8.96], [-5.44, -2.5, 9.38], [-7.89, 0.81, 9.38], [-1.31, -0.97, 9.67], [-5.74, -4.24, 10.74], [-5.55, 2.54, 11.09], [-3.1, -0.78, 11.09], [-0.35, -0.26, 11.36], [-8.17, 2.11, 11.85], [-2.96, -2.19, 11.87], [-4.11, 5.12, 12.97], [-6.03, -4.46, 12.99], [-2.82, -2.09, 13.48], [-7.02, 0.39, 13.77], [-5.58, -1.56, 13.77], [-4.58, -3.38, 14.07], [-1.82, -1.35, 15.18], [-8.78, 0.15, 15.48], [-6.33, -3.17, 15.48], [-3.57, -2.64, 15.77], [-4.27, 5.0, 16.26], [-6.19, -4.58, 16.28], [-3.43, -2.54, 17.38], [-2.13, -1.57, 17.4], [-6.05, -4.47, 17.89], [-4.74, -1.99, 18.18], [-7.19, 1.33, 18.18], [-0.68, -0.5, 18.48], [-5.04, -3.73, 19.59], [-4.88, 3.03, 19.89], [-2.43, -0.29, 19.89], [-6.8, -5.03, 20.18], [-7.49, 2.61, 20.67], [-2.29, -1.69, 20.69], [-6.66, -4.92, 21.79], [-5.35, -3.96, 21.81], [-6.05, 3.67, 22.31], [-6.35, 0.89, 22.59], [-4.9, -1.05, 22.6], [-3.91, -2.89, 22.88], [-5.03, 4.42, 23.98], [-8.08, 0.68, 24.42], [-5.67, -2.67, 24.28], [-6.75, 3.09, 24.62], [-10.69, 0.19, 25.06], [-5.55, -4.05, 25.11], [-2.73, -2.02, 26.21], [-1.48, -0.96, 26.23], [-5.6, -3.82, 26.74], [-4.13, -1.6, 26.93], [-6.09, 2.03, 27.15], [-0.04, -0.02, 27.34], [-1.77, 1.78, 51.06], [-6.69, -1.86, 50.13], [-9.12, -1.62, 49.21], [-7.14, -0.15, 48.3], [-7.61, -2.54, 47.22], [-2.92, 2.96, 46.28], [-8.06, -0.83, 45.31], [-8.51, -3.23, 44.33], [-6.37, -1.67, 43.35], [-8.96, -1.5, 42.4], [-2.29, 1.38, 41.42], [-7.27, -2.33, 40.44], [-2.74, 3.11, 39.48], [-7.72, -0.6, 38.5], [-8.17, -3.0, 37.52], [-6.22, -1.51, 36.57], [-8.62, -1.27, 35.59], [-1.95, 1.61, 34.61], [-7.09, -2.2, 33.65], [-9.51, -1.93, 32.72], [-7.43, -0.42, 31.71], [-7.91, -2.97, 30.53], [-3.32, 2.69, 29.92], [-8.36, -0.94, 28.88], [-6.3, 0.46, 51.06], [-4.1, 2.09, 50.13], [-6.53, 2.34, 49.21], [-4.55, 3.8, 48.3], [-5.02, 1.41, 47.22], [-7.46, 1.65, 46.28], [-5.47, 3.12, 45.31], [-5.92, 0.73, 44.33], [-3.79, 2.28, 43.35], [-6.37, 2.46, 42.4], [-6.82, 0.06, 41.42], [-4.69, 1.62, 40.44], [-7.27, 1.79, 39.48], [-5.14, 3.35, 38.5], [-5.59, 0.95, 37.52], [-3.63, 2.45, 36.57], [-6.04, 2.69, 35.59], [-6.49, 0.29, 34.61], [-4.5, 1.76, 33.64], [-6.92, 2.01, 32.72], [-4.86, 3.56, 31.71], [-5.31, 0.96, 30.62], [-7.81, 1.3, 29.92], [-5.63, 2.82, 28.88], [-3.72, 4.42, 51.06], [-8.64, 0.78, 50.13], [-7.17, -4.25, 49.21], [-5.19, -2.79, 48.3], [-9.56, 0.09, 47.22], [-0.97, 0.33, 46.28], [-6.11, -3.47, 45.31], [-10.46, -0.59, 44.33], [-8.32, 0.97, 43.35], [-7.01, -4.13, 42.4], [-4.24, 4.02, 41.42], [-9.22, 0.3, 40.44], [-0.79, 0.47, 39.48], [-5.77, -3.24, 38.5], [-10.12, -0.36, 37.52], [-8.17, 1.13, 36.57], [-6.67, -3.9, 35.59], [-3.9, 4.24, 34.61], [-9.04, 0.45, 33.65], [-7.57, -4.58, 32.69], [-5.42, -2.99, 31.67], [-10.04, -0.09, 30.63], [-1.42, -0.09, 29.78], [-4.95, -2.83, 28.08], [-4.35, -2.17, 51.06], [-2.15, -0.54, 50.13], [-4.58, -0.3, 49.21], [-2.6, 1.16, 48.3], [-3.07, -1.22, 47.22], [-5.51, -0.99, 46.28], [-3.52, 0.49, 45.31], [-3.97, -1.91, 44.33], [-1.84, -0.35, 43.35], [-4.42, -0.18, 42.4], [-4.87, -2.57, 41.42], [-2.74, -1.02, 40.44], [-5.32, -0.84, 39.48], [-3.19, 0.71, 38.5], [-3.64, -1.68, 37.52], [-1.68, -0.19, 36.57], [-4.09, 0.05, 35.59], [-4.54, -2.35, 34.61], [-2.56, -0.87, 33.65], [-4.98, -0.63, 32.68], [-2.83, 0.96, 31.67], [-3.54, -1.42, 30.53], [-6.01, -1.34, 29.78], [-2.54, 1.36, 28.08]], "relaxed_positions_A": [[-8.14, -1.94, 6.71], [-9.51, -0.5, 6.54], [-7.16, -3.67, 6.54], [-2.64, 2.13, 7.0], [-6.58, -0.79, 7.35], [-5.23, 0.2, 7.28], [-2.56, 2.19, 8.57], [-8.35, -2.1, 8.72], [-5.11, 0.3, 8.96], [-3.82, 2.77, 9.38], [-2.38, 0.81, 9.38], [-6.82, -0.97, 9.67], [-4.12, 1.03, 10.74], [-7.16, -2.73, 11.09], [-8.61, -0.78, 11.09], [-5.86, -0.26, 11.36], [-2.65, 2.11, 11.85], [-8.47, -2.19, 11.87], [-5.72, -0.15, 12.97], [-4.41, 0.81, 12.99], [-8.34, -2.09, 13.48], [-1.51, 0.39, 13.77], [-3.97, 3.71, 13.77], [-2.96, 1.89, 14.07], [-7.33, -1.35, 15.18], [-3.27, 0.15, 15.48], [-4.71, 2.1, 15.48], [-1.96, 2.63, 15.77], [-5.88, -0.27, 16.26], [-4.58, 0.69, 16.28], [-8.94, -2.54, 17.38], [-7.64, -1.57, 17.4], [-4.44, 0.8, 17.89], [-3.12, 3.28, 18.18], [-1.68, 1.33, 18.18], [-6.19, -0.5, 18.48], [-3.43, 1.54, 19.59], [-6.5, -2.24, 19.89], [-7.94, -0.29, 19.89], [-5.18, 0.24, 20.18], [-1.98, 2.61, 20.67], [-7.8, -1.69, 20.69], [-5.04, 0.35, 21.79], [-3.74, 1.31, 21.81], [-7.67, -1.58, 22.3], [-0.83, 0.9, 22.58], [-3.31, 4.2, 22.57], [-2.29, 2.38, 22.91], [-6.65, -0.83, 23.99], [-2.6, 0.63, 24.26], [-3.99, 2.61, 24.42], [-8.43, -2.09, 24.62], [-5.23, 0.27, 25.02], [-3.88, 1.14, 25.12], [-8.23, -2.02, 26.22], [-6.85, -1.14, 26.2], [-3.67, 1.01, 26.73], [-9.22, -1.13, 27.14], [-8.25, -3.49, 26.9], [-5.56, -0.03, 27.36], [-6.52, 3.33, 6.71], [-3.99, -0.5, 6.54], [-5.54, 1.6, 6.54], [-8.15, 2.13, 7.0], [-1.06, -0.79, 7.35], [-10.75, 0.2, 7.28], [-4.17, -3.08, 8.57], [-2.84, -2.1, 8.72], [-6.72, -4.97, 8.96], [-5.44, -2.5, 9.38], [-7.89, 0.81, 9.38], [-1.31, -0.97, 9.67], [-5.74, -4.24, 10.74], [-5.55, 2.54, 11.09], [-3.1, -0.78, 11.09], [-0.35, -0.26, 11.36], [-8.17, 2.11, 11.85], [-2.96, -2.19, 11.87], [-4.11, 5.12, 12.97], [-6.03, -4.46, 12.99], [-2.82, -2.09, 13.48], [-7.02, 0.39, 13.77], [-5.58, -1.56, 13.77], [-4.58, -3.38, 14.07], [-1.82, -1.35, 15.18], [-8.78, 0.15, 15.48], [-6.33, -3.17, 15.48], [-3.57, -2.64, 15.77], [-4.27, 5.0, 16.26], [-6.19, -4.58, 16.28], [-3.43, -2.54, 17.38], [-2.13, -1.57, 17.4], [-6.05, -4.47, 17.89], [-4.74, -1.99, 18.18], [-7.19, 1.33, 18.18], [-0.68, -0.5, 18.48], [-5.04, -3.73, 19.59], [-4.88, 3.03, 19.89], [-2.43, -0.29, 19.89], [-6.8, -5.03, 20.18], [-7.49, 2.61, 20.67], [-2.29, -1.69, 20.69], [-6.66, -4.92, 21.79], [-5.35, -3.96, 21.81], [-6.05, 3.67, 22.3], [-6.37, 0.88, 22.57], [-4.9, -1.06, 22.58], [-3.9, -2.88, 22.91], [-5.02, 4.42, 23.99], [-8.08, 0.69, 24.42], [-5.67, -2.67, 24.26], [-6.75, 3.09, 24.62], [-10.68, 0.19, 25.02], [-5.56, -4.05, 25.12], [-2.72, -2.01, 26.22], [-1.48, -0.95, 26.2], [-5.62, -3.81, 26.73], [-4.14, -1.6, 26.9], [-6.06, 2.05, 27.14], [-0.04, -0.04, 27.36], [-1.7, 1.84, 51.06], [-6.62, -1.8, 50.12], [-9.04, -1.56, 49.2], [-7.07, -0.1, 48.3], [-7.54, -2.49, 47.21], [-2.85, 3.02, 46.28], [-7.99, -0.77, 45.31], [-8.44, -3.17, 44.32], [-6.3, -1.61, 43.35], [-8.89, -1.44, 42.39], [-2.22, 1.44, 41.41], [-7.2, -2.28, 40.43], [-2.66, 3.17, 39.48], [-7.65, -0.55, 38.49], [-8.1, -2.94, 37.51], [-6.15, -1.45, 36.56], [-8.55, -1.21, 35.58], [-1.88, 1.66, 34.6], [-7.0, -2.13, 33.64], [-9.42, -1.87, 32.7], [-7.36, -0.34, 31.74], [-7.87, -2.88, 30.57], [-3.25, 2.8, 29.9], [-8.29, -0.85, 28.86], [-6.23, 0.52, 51.06], [-4.03, 2.15, 50.12], [-6.46, 2.39, 49.2], [-4.48, 3.85, 48.3], [-4.95, 1.47, 47.21], [-7.39, 1.7, 46.28], [-5.4, 3.18, 45.31], [-5.85, 0.78, 44.32], [-3.72, 2.34, 43.35], [-6.3, 2.51, 42.39], [-6.75, 0.12, 41.41], [-4.62, 1.67, 40.43], [-7.2, 1.85, 39.48], [-5.07, 3.41, 38.49], [-5.52, 1.01, 37.51], [-3.56, 2.5, 36.56], [-5.96, 2.74, 35.58], [-6.42, 0.34, 34.6], [-4.41, 1.82, 33.65], [-6.83, 2.08, 32.7], [-4.77, 3.6, 31.75], [-5.26, 1.05, 30.68], [-7.69, 1.34, 29.9], [-5.53, 2.87, 28.86], [-3.65, 4.47, 51.06], [-8.57, 0.83, 50.12], [-7.09, -4.2, 49.2], [-5.12, -2.73, 48.3], [-9.49, 0.15, 47.21], [-0.9, 0.38, 46.28], [-6.04, -3.41, 45.31], [-10.39, -0.53, 44.32], [-8.25, 1.02, 43.35], [-6.94, -4.08, 42.39], [-4.17, 4.07, 41.41], [-9.15, 0.36, 40.43], [-0.72, 0.53, 39.48], [-5.7, -3.18, 38.49], [-10.05, -0.31, 37.51], [-8.1, 1.18, 36.56], [-6.6, -3.85, 35.58], [-3.83, 4.3, 34.6], [-8.96, 0.52, 33.65], [-7.49, -4.51, 32.66], [-5.32, -2.95, 31.69], [-9.94, -0.06, 30.68], [-1.34, -0.03, 29.78], [-4.93, -2.84, 28.08], [-4.28, -2.12, 51.06], [-2.08, -0.49, 50.12], [-4.51, -0.24, 49.2], [-2.53, 1.22, 48.3], [-3.0, -1.17, 47.21], [-5.44, -0.93, 46.28], [-3.45, 0.54, 45.31], [-3.9, -1.85, 44.32], [-1.77, -0.3, 43.35], [-4.35, -0.12, 42.39], [-4.8, -2.52, 41.41], [-2.67, -0.96, 40.43], [-5.25, -0.79, 39.48], [-3.12, 0.77, 38.49], [-3.57, -1.63, 37.51], [-1.61, -0.13, 36.56], [-4.02, 0.11, 35.58], [-4.47, -2.29, 34.6], [-2.48, -0.8, 33.64], [-4.9, -0.57, 32.66], [-2.77, 1.04, 31.69], [-3.44, -1.41, 30.57], [-5.93, -1.27, 29.78], [-2.54, 1.38, 28.08]], "largest_force_eV_per_A": 0.079}, "notes_on_the_results": {"warnings": ["Alone, the slab of OsAl₂ has states deep in its gap, as a face that isn't fully reconstructed does. Its bare levels, the dipole and the work may therefore be far from a real surface's, and so may the line-up where the crystals hardly bond.", "The joined cell has next to no gap in r²SCAN, so the offsets depend on how the states there are filled.", "The joined cell has rearranged, moving an atom of Al in OsAl₂ by 1.7 Å, and another search could end elsewhere."]}, "run_times": ["structure search with the learned potential PET-MAD and D3 (216 atoms): 686 s on 16 vCPUs (AMD EPYC).", "r²SCAN+rVV10 potentials and edges of a bulk crystal in our DFT code, 2 runs (3 to 12 atoms): 3 to 7 s each on 16 vCPUs (AMD EPYC).", "HSE06 band edges of a bulk crystal in our DFT code, 2 runs (3 to 12 atoms): 5 to 29 s each on 16 vCPUs (AMD EPYC, Intel Xeon).", "r²SCAN+rVV10 relaxation of a slab in our DFT code, 3 runs (96 to 216 atoms): 104 to 2,938 s each on 16 vCPUs (Intel Xeon).", "r²SCAN+rVV10 single point of a slab in our DFT code, 3 runs (96 to 216 atoms): 81 to 712 s each on 16 vCPUs (AMD EPYC, Intel Xeon)."]}